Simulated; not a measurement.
{"material": "P-6m2 WC(10-10) on Fm-3m NaI(100)", "family": "metals on semiconductors and insulators", "design": {"substrate": "NaI", "film": "WC", "fit": 1}, "method": "One abrupt interface between two stoichiometric slabs in vacuum, at 0 K, with the film strained to the substrate. Indices are on the axes of each space group's standard setting. Each crystal was relaxed beforehand in r²SCAN+rVV10 in VASP. The learned potential PET-MAD ranked its faces and endings, and with D3 chose the arrangement, and but for magnetic metals and some other magnets set the film's thinning and inner displacements and each slab's far face, which DFT holds as they are. r²SCAN+rVV10 in our DFT code (PAW, 480 eV, dipole correction) relaxed up to 6 Å on each side of the interface, and the same atoms of each slab alone, for up to three pairs of endings. The values are those of the pair with the highest work of separation less the cost of its two cuts, which is the potential's less what the bare slabs gain in DFT. Band edges are those of the unstrained bulk crystals in HSE06, plus any spin–orbit shift from r²SCAN in VASP, lined up by the atoms' potentials in each slab's middle, and followed to the interface along any field there.", "check_against_measurements": {"summary": "The barriers were compared with published measurements on 249 pairs, whatever face was measured and with a pair's two barriers related by its measured gap, and were 0.45 eV off for electrons and 0.53 for holes (root mean square), with the largest misses on wide gaps. Their differences between two substrates under one metal beat predicting none, though for electrons only narrowly without the gaps of over 5 eV, but those between two metals on one substrate didn't: they were 0.44 eV off against 0.38, though 70% of those measured at 0.2 eV or more had the right sign. The works were compared with those of 62 pairs, mostly from liquid drops on ceramics or glass and then raised by 28% (the median by which the solid metals' calculated surface energies exceed their liquids' measured surface tensions), and were 0.76 J/m² too high on average, most of all on nitrides, SiC and diamond, and their differences were worse than predicting none (1.04 against 0.54 J/m²). The dipole is unchecked. Where two metals' barriers were calculated to differ by 0.65 eV or more, the measured difference was typically a third of that, so a ranking of metals is the calculation's, and may not hold in real contacts. The 25 electron barriers that were calculated at 0.6 eV or less, with 1.5 eV or more for holes, were 0.5 eV too low on average. About a fifth of the library was added after this comparison: most of its magnets, ordered alloys and semimetals, every crystal of over 24 atoms, and those with Pr, Nd or a noble gas. Eleven electron barriers with those metals, seven of them Cr's, were then 0.77 eV off, or 0.43 without Cr on BN, which was 2.2 eV too low. Three more were stopped unfinished.", "properties": {"electron barrier": {"bar": "missed, with an error in a change of substrate of 0.63 eV, against a bar of 0.40 and 1.31 for predicting no change", "least_change_taken_as_resolved": "0.65 eV"}, "hole barrier": {"bar": "missed, with an error in a change of substrate of 0.80 eV, against a bar of 0.40 and 1.71 for predicting no change", "least_change_taken_as_resolved": "0.8 eV"}}, "failed": {"a barrier's change between two metals on one substrate": "an error of 0.44 eV, against a bar of 0.40 and 0.38 for predicting no change", "work of separation": "an error in a change of 1.04 J/m², against a bar of 0.45 and 0.54 for predicting no change"}}, "known_limit": "Against measurements of liquid metals on crystals with a gap, this method's works of separation did worse than predicting no change. They are those of ideal, clean faces, and can be many times the measured ones, above all on diamond, SiC and nitrides. Our DFT code often warns that a k-mesh, which is shifted off Γ, lacks the crystal's symmetry. For 107 bulk crystals with that warning, the HSE06 gaps were within 0.1 eV of VASP's. Its effect on the slabs is untested.", "warnings": ["Nothing tests how far the two crystals would react in time, or whether this interface could be grown. Other faces, endings or oxygen contents can give very different values."], "substrate": {"formula": "NaI", "space_group": "Fm-3m", "lattice_lengths_A": [6.381, 6.381, 6.381], "face": "(100)", "cells_in_the_ending": 1, "outer_planes_before_relaxing": "NaI, NaI at 3.2 Å", "on_the_relaxed_bare_face": "each element's outermost atom lies at a depth of 0.0 Å for I and 0.2 Å for Na", "hse06_gap_eV": 4.47, "r2scan_rvv10_gap_without_spin_orbit_coupling_eV": 4.49, "spin_orbit_coupling_included": true, "bare_ionisation_energy_eV": 6.11, "bare_electron_affinity_eV": 1.65}, "film": {"formula": "WC", "space_group": "P-6m2", "lattice_lengths_A": [2.905, 2.905, 2.833], "face": "(10-10)", "cells_in_the_ending": 1, "outer_planes_before_relaxing": "C, W at 0.8 Å, C at 2.5 Å", "on_the_relaxed_bare_face": "each element's outermost atom lies at a depth of 0.0 Å for C and 0.6 Å for W", "note": "The lattice lengths are the unstrained crystal's, and the bare levels the strained film's.", "bare_work_function_eV": 5.48}, "fit": "5 cells of WC(10-10) on 2 of NaI(100), with [2-423] along [001], in 40.7 Å² and 74 atoms; the film is strained by +0.7% and −1.8% in the plane and +0.3% along its normal", "values": {"electron_barrier_eV": 3.47, "hole_barrier_eV": 1.0, "work_of_separation_J_per_m2": 0.32, "shortest_distance_across_A": 3.24, "interface_dipole_eV": 0.36}, "standard_errors": {}, "definitions": {"electron_barrier_eV": "The substrate's conduction edge less the Fermi level.", "hole_barrier_eV": "The Fermi level less the substrate's valence edge.", "work_of_separation_J_per_m2": "The energy to part the interface into two relaxed slabs, with the film still strained.", "shortest_distance_across_A": "The shortest distance between an atom of the substrate and one of the film.", "interface_dipole_eV": "How far joining raises the film's levels against the substrate's, from where a common vacuum level puts them."}, "search": ["the learned potential PET-MAD, with D3's dispersion, relaxed 32 placings, and has a work of separation of 0.34 J/m² for this one", "NaI ends, before relaxing and in one cell of its face, in NaI, NaI at 3.2 Å", "WC ends, before relaxing and in one cell of its face, in C, W at 0.8 Å, C at 2.5 Å"], "other_endings": [], "bonding": "shortest distance across 3.24 Å (C–I, the film's atom first); contacts within 1.17 times their covalent radii and 0.7 Å of both atoms' shortest: none", "structure": {"cell_A": [[4.512, 4.512, 0.0], [-4.512, 4.512, 0.0], [0.0, 0.0, 43.2]], "symbols": "Na I Na I Na I Na I Na I Na I Na I Na I Na I Na I Na I Na I W C W C W C W C W C W C W C W C W C W C W C W C W C W C W C W C W C W C W C W C W C W C W C W C W C", "substrate_atoms": 24, "positions_from_the_learned_potential_A": [[-2.25, 6.77, 6.87], [-4.51, 4.51, 6.69], [-4.5, 4.52, 9.9], [-2.25, 6.77, 9.97], [2.26, 2.26, 13.13], [0.0, 0.0, 13.13], [0.0, 0.0, 16.32], [2.26, 2.26, 16.32], [2.26, 2.26, 19.48], [4.51, 4.51, 19.49], [-0.01, 9.01, 23.03], [2.25, 2.26, 22.53], [-2.25, 2.26, 6.87], [0.01, 4.51, 6.69], [0.01, 4.52, 9.9], [-2.25, 2.26, 9.97], [-2.26, 2.26, 13.13], [0.0, 4.51, 13.13], [0.0, 4.51, 16.32], [-2.26, 2.26, 16.32], [2.26, 6.77, 19.51], [-0.0, 4.51, 19.49], [0.0, 4.51, 23.05], [-2.26, 2.26, 22.62], [-1.36, 4.96, 36.51], [-3.17, 4.06, 35.76], [-1.81, 3.61, 34.06], [-2.72, 5.41, 33.2], [-1.36, 4.96, 31.53], [-3.16, 4.06, 30.68], [-1.81, 3.61, 28.99], [-2.71, 5.41, 28.17], [-1.35, 4.95, 26.43], [-3.16, 4.06, 25.8], [2.25, 6.77, 36.51], [0.44, 5.86, 35.76], [1.8, 5.41, 34.06], [0.89, 7.22, 33.2], [2.25, 6.77, 31.53], [0.45, 5.86, 30.68], [1.8, 5.41, 28.99], [0.9, 7.22, 28.15], [2.25, 6.77, 26.43], [0.44, 5.86, 25.8], [1.35, 4.06, 36.51], [-0.46, 3.16, 35.76], [0.89, 2.71, 34.06], [-0.01, 4.51, 33.2], [1.35, 4.06, 31.53], [-0.46, 3.16, 30.68], [0.9, 2.7, 28.99], [-0.01, 4.51, 28.16], [1.35, 4.07, 26.43], [-0.45, 3.15, 25.8], [0.44, 1.35, 36.51], [3.15, 4.96, 35.76], [4.5, 4.51, 34.06], [-0.91, 1.8, 33.2], [0.44, 1.35, 31.53], [3.15, 4.96, 30.68], [4.51, 4.51, 28.99], [-0.91, 1.8, 28.15], [0.44, 1.35, 26.43], [3.15, 4.95, 25.8], [-0.46, 7.67, 36.51], [2.25, 2.26, 35.76], [-0.91, 6.32, 34.06], [2.7, 3.61, 33.2], [-0.46, 7.67, 31.53], [2.25, 2.26, 30.68], [-0.91, 6.31, 28.99], [2.7, 3.61, 28.17], [-0.44, 7.67, 26.43], [-2.26, 6.76, 25.88]], "relaxed_positions_A": [[-2.25, 6.77, 6.87], [-4.51, 4.51, 6.69], [-4.5, 4.52, 9.9], [-2.25, 6.77, 9.97], [2.26, 2.26, 13.13], [0.0, 0.0, 13.13], [0.0, 0.0, 16.32], [2.26, 2.26, 16.32], [2.26, 2.26, 19.48], [4.51, 4.51, 19.54], [-0.0, 9.02, 22.81], [2.25, 2.26, 22.64], [-2.25, 2.26, 6.87], [0.01, 4.51, 6.69], [0.01, 4.52, 9.9], [-2.25, 2.26, 9.97], [-2.26, 2.26, 13.13], [0.0, 4.51, 13.13], [0.0, 4.51, 16.32], [-2.26, 2.26, 16.32], [2.26, 6.77, 19.51], [-0.0, 4.51, 19.54], [-0.0, 4.51, 22.81], [-2.26, 2.26, 22.68], [-1.36, 4.96, 36.49], [-3.16, 4.06, 35.75], [-1.81, 3.61, 34.05], [-2.71, 5.41, 33.19], [-1.36, 4.96, 31.52], [-3.16, 4.06, 30.67], [-1.81, 3.61, 28.99], [-2.71, 5.41, 28.16], [-1.35, 4.95, 26.45], [-3.16, 4.08, 25.8], [2.25, 6.77, 36.49], [0.45, 5.86, 35.75], [1.8, 5.41, 34.05], [0.9, 7.22, 33.19], [2.25, 6.77, 31.52], [0.45, 5.86, 30.67], [1.8, 5.42, 28.99], [0.9, 7.22, 28.15], [2.25, 6.77, 26.41], [0.43, 5.87, 25.81], [1.35, 4.06, 36.49], [-0.46, 3.16, 35.75], [0.9, 2.71, 34.05], [-0.01, 4.51, 33.19], [1.35, 4.06, 31.52], [-0.45, 3.16, 30.67], [0.9, 2.71, 28.99], [-0.0, 4.51, 28.16], [1.35, 4.07, 26.45], [-0.44, 3.16, 25.81], [0.45, 1.35, 36.49], [3.15, 4.96, 35.75], [4.51, 4.51, 34.05], [-0.91, 1.8, 33.19], [0.45, 1.35, 31.52], [3.16, 4.96, 30.67], [4.51, 4.51, 28.99], [-0.91, 1.8, 28.15], [0.44, 1.35, 26.45], [3.16, 4.95, 25.8], [-0.45, 7.67, 36.49], [2.25, 2.25, 35.75], [-0.91, 6.32, 34.05], [2.7, 3.61, 33.19], [-0.45, 7.67, 31.52], [2.25, 2.26, 30.67], [-0.9, 6.32, 28.99], [2.7, 3.61, 28.16], [-0.45, 7.67, 26.45], [-2.26, 6.77, 25.88]], "largest_force_eV_per_A": 0.069}, "run_times": ["structure search with the learned potential PET-MAD and D3 (74 atoms): 116 s on 16 vCPUs (AMD EPYC).", "r²SCAN+rVV10 potentials and edges of a bulk crystal in our DFT code (2 atoms): 7 s on 16 vCPUs (Intel Xeon).", "HSE06 band edges of a bulk crystal in our DFT code (2 atoms): 5 s on 16 vCPUs (AMD EPYC).", "r²SCAN+rVV10 relaxation of a slab in our DFT code, 3 runs (24 to 74 atoms): 30 to 239 s each on 16 vCPUs (Intel Xeon).", "r²SCAN+rVV10 single point of a slab in our DFT code, 3 runs (24 to 74 atoms): 40 to 524 s each on 16 vCPUs (Intel Xeon)."]}